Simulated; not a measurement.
{"series": "OH replaced by X (3.3 per nm², or 1 for each (1×1) cell of the unreconstructed face (a tetragonal cell, with twice the cubic one's area)), on a rearranged form of hydroxylated tetragonal SrTiO₃(001), SrO-ended, with OH that bridge two Sr and lattice OH", "what_changes": "the halogen X", "about": "These values are gathered from the members' own records, and the series may have further members that aren't given here. A pair of members is compared in the methods that have both. The methods disagree on it if two put it in opposite orders, each by more than any stated margin, and it's otherwise too close to tell if one is within that margin. Signs are counted likewise. A percentage is null where the mean size is within the margin. Agreement between methods doesn't show that they're right.", "quantities": [{"quantity": "the mean energy of OH(surface) + HX(g) → X(surface) + H₂O(g), in eV", "methods_and_checks": ["r²SCAN+rVV10, on the lowest structures that a search on learned potentials and DFT's relaxations found. A mean or a change counts from the starting surface. RPBE, rev-vdW-DF2 and HSE06 are single points on the r²SCAN+rVV10 structures and lattice, and of those only rev-vdW-DF2 has dispersion. The cell keeps the untreated lattice, so a modified layer can be strained. Energies have no zero-point, thermal or spin–orbit terms, and none is a barrier. These values haven't been checked against measurements. The starting surface is a rearranged form, which a search with nothing added found below the surface as it was first made."], "members": [{"member": "F", "note": "The added atoms lie on the surface, and break none of its back bonds.", "r²SCAN+rVV10": -0.78, "RPBE": -0.8, "rev-vdW-DF2": -0.73, "HSE06": -0.79}, {"member": "Cl", "note": "The added atoms lie on the surface, and break none of its back bonds.", "r²SCAN+rVV10": -0.97, "RPBE": -0.9, "rev-vdW-DF2": -0.88, "HSE06": -0.98}, {"member": "Br", "note": "The added atoms lie on the surface, and break none of its back bonds.", "r²SCAN+rVV10": -1.07, "RPBE": -0.97, "rev-vdW-DF2": -0.95, "HSE06": -1.07}], "agreement": {"margin": 0.03, "all methods": {"on_each_member's_sign": {"agree": 3, "disagree": 0}, "on_each_pair's_order": {"agree": 3, "disagree": 0}}, "RPBE against r²SCAN+rVV10": {"on_each_member's_sign": {"agree": 3, "disagree": 0}, "on_each_pair's_order": {"agree": 3, "disagree": 0}, "mean_difference": 0.05, "mean_absolute_difference_as_percent_of_the_mean_size": 6.7, "mean_absolute_difference_in_changes_between_members_as_percent_of_their_mean_size": 41.4}, "rev-vdW-DF2 against r²SCAN+rVV10": {"on_each_member's_sign": {"agree": 3, "disagree": 0}, "on_each_pair's_order": {"agree": 3, "disagree": 0}, "mean_difference": 0.0867, "mean_absolute_difference_as_percent_of_the_mean_size": 9.2, "mean_absolute_difference_in_changes_between_members_as_percent_of_their_mean_size": 24.1}, "HSE06 against r²SCAN+rVV10": {"on_each_member's_sign": {"agree": 3, "disagree": 0}, "on_each_pair's_order": {"agree": 3, "disagree": 0}, "mean_difference": -0.00667, "mean_absolute_difference_as_percent_of_the_mean_size": 0.7, "mean_absolute_difference_in_changes_between_members_as_percent_of_their_mean_size": 3.4}}}, {"quantity": "the rise of the vacuum level over the slab's inside, in eV", "methods_and_checks": ["r²SCAN+rVV10, on the lowest structures that a search on learned potentials and DFT's relaxations found. A mean or a change counts from the starting surface. RPBE, rev-vdW-DF2 and HSE06 are single points on the r²SCAN+rVV10 structures and lattice, and of those only rev-vdW-DF2 has dispersion. The cell keeps the untreated lattice, so a modified layer can be strained. Energies have no zero-point, thermal or spin–orbit terms, and none is a barrier. These values haven't been checked against measurements. The starting surface is a rearranged form, which a search with nothing added found below the surface as it was first made."], "members": [{"member": "F", "r²SCAN+rVV10": 1.16, "RPBE": 1.11, "rev-vdW-DF2": 1.15, "HSE06": 1.18}, {"member": "Cl", "r²SCAN+rVV10": 2.63, "RPBE": 2.56, "rev-vdW-DF2": 2.54, "HSE06": 2.67}, {"member": "Br", "r²SCAN+rVV10": 2.88, "RPBE": 2.78, "rev-vdW-DF2": 2.75, "HSE06": 2.91}], "agreement": {"margin": 0.03, "all methods": {"on_each_member's_sign": {"agree": 3, "disagree": 0}, "on_each_pair's_order": {"agree": 3, "disagree": 0}}, "RPBE against r²SCAN+rVV10": {"on_each_member's_sign": {"agree": 3, "disagree": 0}, "on_each_pair's_order": {"agree": 3, "disagree": 0}, "mean_difference": -0.0733, "mean_absolute_difference_as_percent_of_the_mean_size": 3.3, "mean_absolute_difference_in_changes_between_members_as_percent_of_their_mean_size": 2.9}, "rev-vdW-DF2 against r²SCAN+rVV10": {"on_each_member's_sign": {"agree": 3, "disagree": 0}, "on_each_pair's_order": {"agree": 3, "disagree": 0}, "mean_difference": -0.0767, "mean_absolute_difference_as_percent_of_the_mean_size": 3.4, "mean_absolute_difference_in_changes_between_members_as_percent_of_their_mean_size": 7.0}, "HSE06 against r²SCAN+rVV10": {"on_each_member's_sign": {"agree": 3, "disagree": 0}, "on_each_pair's_order": {"agree": 3, "disagree": 0}, "mean_difference": 0.03, "mean_absolute_difference_as_percent_of_the_mean_size": 1.3, "mean_absolute_difference_in_changes_between_members_as_percent_of_their_mean_size": 1.2}}}, {"quantity": "the energy to take off SrX₂(g), in eV", "methods_and_checks": ["r²SCAN+rVV10. Each value is one local removal from the lowest structure that a search found, with ligands from within 5 Å. What stays behind was only relaxed, so a value is an upper bound, and can jump by several eV between members with the atom that was within reach and how well its hole heals. All the methods share those structures, so their agreement doesn't make such a jump a trend in etching. None has been checked against a measurement. RPBE, rev-vdW-DF2 and HSE06 are single points on the r²SCAN+rVV10 structures and lattice, and of those only rev-vdW-DF2 has dispersion. The cell keeps the untreated lattice, so a modified layer can be strained. Energies have no zero-point, thermal or spin–orbit terms, and none is a barrier."], "members": [{"member": "F", "note": "Bonds cut: 5 Sr–O and 3 Sr–F. It had 1 of its 2 ligands, and took 1 from other atoms.", "r²SCAN+rVV10": 4.79, "RPBE": 2.96, "rev-vdW-DF2": 4.3, "HSE06": 3.99}, {"member": "Cl", "note": "Bonds cut: 5 Sr–O and 3 Sr–Cl. It had 1 of its 2 ligands, and took 1 from other atoms.", "r²SCAN+rVV10": 4.41, "RPBE": 2.54, "rev-vdW-DF2": 4.05, "HSE06": 3.52}, {"member": "Br", "note": "Bonds cut: 5 Sr–O and 3 Sr–Br. It had 1 of its 2 ligands, and took 1 from other atoms.", "r²SCAN+rVV10": 4.33, "RPBE": 2.41, "rev-vdW-DF2": 3.98, "HSE06": 3.37}], "agreement": {"margin": 0.03, "all methods": {"on_each_member's_sign": {"agree": 3, "disagree": 0}, "on_each_pair's_order": {"agree": 3, "disagree": 0}}, "RPBE against r²SCAN+rVV10": {"on_each_member's_sign": {"agree": 3, "disagree": 0}, "on_each_pair's_order": {"agree": 3, "disagree": 0}, "mean_difference": -1.87, "mean_absolute_difference_as_percent_of_the_mean_size": 41.5, "mean_absolute_difference_in_changes_between_members_as_percent_of_their_mean_size": 19.6}, "rev-vdW-DF2 against r²SCAN+rVV10": {"on_each_member's_sign": {"agree": 3, "disagree": 0}, "on_each_pair's_order": {"agree": 3, "disagree": 0}, "mean_difference": -0.4, "mean_absolute_difference_as_percent_of_the_mean_size": 8.9, "mean_absolute_difference_in_changes_between_members_as_percent_of_their_mean_size": 30.4}, "HSE06 against r²SCAN+rVV10": {"on_each_member's_sign": {"agree": 3, "disagree": 0}, "on_each_pair's_order": {"agree": 3, "disagree": 0}, "mean_difference": -0.883, "mean_absolute_difference_as_percent_of_the_mean_size": 19.6, "mean_absolute_difference_in_changes_between_members_as_percent_of_their_mean_size": 34.8}}}]}